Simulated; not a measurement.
{"series": "Adsorption of compounds of Ru on Si₀.₅Ge₀.₅(100)-(2×1), with one H on each dimer atom", "what_changes": "the ligands", "about": "These values are gathered from the members' own records, and the series may have further members that aren't given here. A pair of members is compared in the methods that have both. The methods disagree on it if two put it in opposite orders, each by more than any stated margin, and it's otherwise too close to tell if one is within that margin. Signs are counted likewise. A percentage is null where the mean size is within the margin. Agreement between methods doesn't show that they're right.", "quantities": [{"quantity": "adsorption energy, in eV", "methods_and_checks": ["Plane-wave PAW DFT, with one adsorbate in a periodic slab's cell. A learned potential proposed the poses, r²SCAN+rVV10 relaxed the best, and the other functionals took its lowest structure, which they relaxed again on metals and left as it was elsewhere, so another form may be lower in them. Each value is for the lowest structure found in which the adsorbate stays whole, counted from the clean slab and the free adsorbate, and is negative for binding. A member that reacted in every start, or in effect in its lowest structure, is missing. Reactions weren't searched for and no barrier was calculated, so a member with no remark on a lower product may be only metastable too. Members can also differ in their cell, as each one's coverage shows, and unlike surfaces in their slab's thickness and in how fully they're ended."], "members": [{"member": "RuO4", "note": "0.8 per nm²; O bonded to the surface's Si at 1.69 Å, with 1 Ge–Si bond of the slab opened, in effect an addition, in which a Ge–Si bond has opened and an H of the slab has moved to another atom; the search also met a lower product of a reaction, at -4.66 eV in r²SCAN+rVV10; its class is unchecked against measurements; its own record has a doubt", "r²SCAN+rVV10": -3.27, "rev-vdW-DF2": -2.86, "RPBE-D3": -2.67, "HSE06-D3": -4.02}, {"member": "RuCp2", "note": "0.8 per nm²; no bond to the surface; its class is unchecked against measurements", "r²SCAN+rVV10": -0.55, "rev-vdW-DF2": -0.5, "RPBE-D3": -0.52, "HSE06-D3": -0.68, "ωB97M-V": -0.66}, {"member": "Ru(chd)(CO)3", "note": "0.8 per nm²; no bond to the surface; its class is unchecked against measurements", "r²SCAN+rVV10": -0.5, "rev-vdW-DF2": -0.45, "RPBE-D3": -0.46, "HSE06-D3": -0.62, "ωB97M-V": -0.61}, {"member": "RuCpEt(CO)2", "note": "0.8 per nm²; no bond to the surface; its class is unchecked against measurements", "r²SCAN+rVV10": -0.54, "rev-vdW-DF2": -0.49, "RPBE-D3": -0.49, "HSE06-D3": -0.66, "ωB97M-V": -0.64}, {"member": "Ru(dmbd)(CO)3", "note": "0.8 per nm²; no bond to the surface; its class is unchecked against measurements", "r²SCAN+rVV10": -0.58, "rev-vdW-DF2": -0.52, "RPBE-D3": -0.53, "HSE06-D3": -0.71, "ωB97M-V": -0.7}, {"member": "Ru(C6H6)(chd)", "note": "0.8 per nm²; no bond to the surface; the search also met a lower product of a reaction, at -0.62 eV in r²SCAN+rVV10; its class is unchecked against measurements", "r²SCAN+rVV10": -0.59, "rev-vdW-DF2": -0.55, "RPBE-D3": -0.57, "HSE06-D3": -0.74, "ωB97M-V": -0.73}, {"member": "Ru(EtCp)2", "note": "0.8 per nm²; no bond to the surface; its class is unchecked against measurements", "r²SCAN+rVV10": -0.64, "rev-vdW-DF2": -0.59, "RPBE-D3": -0.61, "HSE06-D3": -0.79, "ωB97M-V": -0.79}, {"member": "Ru(EtCp)(dmpd)", "note": "0.8 per nm²; no bond to the surface; its class is unchecked against measurements", "r²SCAN+rVV10": -0.61, "rev-vdW-DF2": -0.56, "RPBE-D3": -0.58, "HSE06-D3": -0.76, "ωB97M-V": -0.74}, {"member": "Ru(acac)3", "note": "0.4 per nm²; no bond to the surface; its class is unchecked against measurements", "r²SCAN+rVV10": -0.68, "rev-vdW-DF2": -0.63, "RPBE-D3": -0.65, "HSE06-D3": -0.88}], "agreement": {"margin": 0.05, "all methods": {"on_each_member's_sign": {"agree": 9, "disagree": 0}, "on_each_pair's_order": {"agree": 23, "disagree": 0, "too_close_to_tell": 13}}, "rev-vdW-DF2 against r²SCAN+rVV10": {"on_each_member's_sign": {"agree": 9, "disagree": 0}, "on_each_pair's_order": {"agree": 23, "disagree": 0, "too_close_to_tell": 13}, "mean_difference": 0.09, "mean_absolute_difference_as_percent_of_the_mean_size": 10.2, "mean_absolute_difference_in_changes_between_members_as_percent_of_their_mean_size": 12.9}, "RPBE-D3 against r²SCAN+rVV10": {"on_each_member's_sign": {"agree": 9, "disagree": 0}, "on_each_pair's_order": {"agree": 23, "disagree": 0, "too_close_to_tell": 13}, "mean_difference": 0.0978, "mean_absolute_difference_as_percent_of_the_mean_size": 11.1, "mean_absolute_difference_in_changes_between_members_as_percent_of_their_mean_size": 20.8}, "HSE06-D3 against r²SCAN+rVV10": {"on_each_member's_sign": {"agree": 9, "disagree": 0}, "on_each_pair's_order": {"agree": 23, "disagree": 0, "too_close_to_tell": 13}, "mean_difference": -0.211, "mean_absolute_difference_as_percent_of_the_mean_size": 23.9, "mean_absolute_difference_in_changes_between_members_as_percent_of_their_mean_size": 24.1}, "ωB97M-V against r²SCAN+rVV10": {"on_each_member's_sign": {"agree": 7, "disagree": 0}, "on_each_pair's_order": {"agree": 9, "disagree": 0, "too_close_to_tell": 12}, "mean_difference": -0.123, "mean_absolute_difference_as_percent_of_the_mean_size": 21.4, "mean_absolute_difference_in_changes_between_members_as_percent_of_their_mean_size": 38.3}}}]}